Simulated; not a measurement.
{"material": "F-43m AlP(110) on F-43m GaP(110)", "family": "junctions of semiconductors and insulators", "design": {"substrate": "GaP", "film": "AlP", "fit": 1}, "method": "One abrupt interface between two stoichiometric slabs in vacuum, at 0 K, with the film strained to the substrate. Indices are on the axes of each space group's standard setting. Each crystal was relaxed beforehand in r²SCAN+rVV10 in VASP. The learned potential PET-MAD ranked its faces and endings, and with D3 chose the arrangement, and but for magnetic metals and some other magnets set the film's thinning and inner displacements and each slab's far face, which DFT holds as they are. r²SCAN+rVV10 in our DFT code (PAW, 480 eV, dipole correction) relaxed up to 6 Å on each side of the interface, and the same atoms of each slab alone, for up to three pairs of endings. The values are those of the pair with the highest work of separation less the cost of its two cuts, which is the potential's less what the bare slabs gain in DFT. Band edges are those of the unstrained bulk crystals in HSE06, plus any spin–orbit shift from r²SCAN in VASP, lined up by the atoms' potentials in each slab's middle, and followed to the interface along any field there.", "check_against_measurements": {"summary": "The valence offsets were compared with published measurements on 103 pairs, whatever face was measured, and the conduction offsets on 40, many of them derived from measured gaps. They were 0.91 and 0.93 eV off (root mean square). Half of the valence offsets were within 0.38 eV, but 19 missed by over 1 eV, and the worst by 3.9 eV. Sorted afterwards, those with a face that is said to be made neutral by a partly filled plane, or with a warning of a field, did no better than predicting no change, and those with a gap of over 6 eV were about 1.2 eV off. The work and the dipole are unchecked. About a fifth of the library was added after this comparison: most of its magnets, ordered alloys and semimetals, every crystal of over 24 atoms, and those with Pr, Nd or a noble gas.", "properties": {"valence offset": {"bar": "missed, with a mean error in a change of 0.92 eV, against a bar of 0.35 and 1.76 for predicting no change", "least_change_taken_as_resolved": "0.95 eV"}, "conduction offset": {"bar": "missed, with a mean error in a change of 0.70 eV, against a bar of 0.35 and 1.42 for predicting no change", "least_change_taken_as_resolved": "0.95 eV"}}}, "known_limit": "Our DFT code often warns that a k-mesh, which is shifted off Γ, lacks the crystal's symmetry. For 107 bulk crystals with that warning, the HSE06 gaps were within 0.1 eV of VASP's. Its effect on the slabs is untested.", "warnings": ["Nothing tests how far the two crystals would react in time, or whether this interface could be grown. Other faces, endings or oxygen contents can give very different values."], "substrate": {"formula": "GaP", "space_group": "F-43m", "lattice_lengths_A": [5.434, 5.434, 5.434], "face": "(110)", "cells_in_the_ending": 1, "outer_planes_before_relaxing": "GaP, GaP at 1.9 Å", "on_the_relaxed_bare_face": "each element's outermost atom lies at a depth of 0.0 Å for P and 0.6 Å for Ga", "hse06_gap_eV": 2.21, "r2scan_rvv10_gap_without_spin_orbit_coupling_eV": 1.79, "spin_orbit_coupling_included": true, "bare_ionisation_energy_eV": 5.75, "bare_electron_affinity_eV": 3.54}, "film": {"formula": "AlP", "space_group": "F-43m", "lattice_lengths_A": [5.464, 5.464, 5.464], "face": "(110)", "cells_in_the_ending": 1, "outer_planes_before_relaxing": "AlP, AlP at 1.9 Å", "on_the_relaxed_bare_face": "each element's outermost atom lies at a depth of 0.0 Å for P and 0.6 Å for Al", "note": "The lattice lengths are the unstrained crystal's, and the bare levels the strained film's.", "hse06_gap_eV": 2.27, "r2scan_rvv10_gap_without_spin_orbit_coupling_eV": 1.86, "spin_orbit_coupling_included": false, "bare_ionisation_energy_eV": 6.26, "bare_electron_affinity_eV": 4.0}, "fit": "1 cell of AlP(110) on 1 of GaP(110), with [1-10] along [1-10], in 20.9 Å² and 40 atoms; the film is strained by −0.5% and −0.5% in the plane and +0.4% along its normal", "values": {"valence_offset_eV": -0.66, "conduction_offset_eV": -0.61, "work_of_separation_J_per_m2": 2.22, "shortest_distance_across_A": 2.35, "interface_dipole_eV": -0.15, "alignment": "staggered (type II), with the lower conduction edge in AlP and the higher valence edge in GaP"}, "standard_errors": {}, "definitions": {"valence_offset_eV": "The film's valence edge less the substrate's.", "conduction_offset_eV": "The film's conduction edge less the substrate's.", "work_of_separation_J_per_m2": "The energy to part the interface into two relaxed slabs, with the film still strained.", "shortest_distance_across_A": "The shortest distance between an atom of the substrate and one of the film.", "interface_dipole_eV": "How far joining raises the film's levels against the substrate's, from where a common vacuum level puts them."}, "search": ["the learned potential PET-MAD, with D3's dispersion, relaxed 32 placings, and has a work of separation of 2.17 J/m² for this one", "GaP ends, before relaxing and in one cell of its face, in GaP, GaP at 1.9 Å", "AlP ends, before relaxing and in one cell of its face, in AlP, AlP at 1.9 Å"], "other_endings": [], "bonding": "shortest distance across 2.35 Å (P–Ga, the film's atom first); contacts within 1.17 times their covalent radii and 0.7 Å of both atoms' shortest: P–Ga 4.8 per nm² at 2.35 Å, Al–P 4.8 per nm² at 2.36 Å", "structure": {"cell_A": [[3.843, 0.0, 0.0], [0.0, 5.434, 0.0], [0.0, 0.0, 50.4]], "symbols": "Ga P Ga P Ga P Ga P Ga P Ga P Ga P Ga P Ga P Ga P Al P Al P Al P Al P Al P Al P Al P Al P Al P Al P", "substrate_atoms": 20, "positions_from_the_learned_potential_A": [[1.92, 2.34, 7.31], [3.84, 1.2, 6.71], [3.84, 0.0, 8.76], [1.92, 4.08, 8.84], [1.92, 2.7, 10.77], [3.84, 1.34, 10.73], [0.0, 0.0, 12.67], [1.92, 4.08, 12.67], [1.92, 2.72, 14.59], [0.0, 1.36, 14.59], [0.0, 0.0, 16.51], [1.92, 4.08, 16.51], [1.92, 2.72, 18.43], [0.0, 1.36, 18.43], [0.0, 5.43, 20.35], [1.92, 4.08, 20.35], [1.92, 2.71, 22.26], [3.84, 1.36, 22.26], [0.0, 5.42, 24.18], [1.92, 4.07, 24.18], [3.84, 5.0, 43.08], [1.92, 3.9, 43.69], [1.93, 2.69, 41.66], [0.0, 1.33, 41.56], [0.0, 5.4, 39.62], [1.92, 4.02, 39.66], [1.92, 2.7, 37.71], [3.84, 1.33, 37.71], [3.84, 5.42, 35.77], [1.92, 4.05, 35.77], [1.92, 2.7, 33.83], [3.84, 1.33, 33.83], [3.84, 5.42, 31.89], [1.92, 4.05, 31.89], [1.92, 2.7, 29.96], [0.0, 1.34, 29.96], [0.0, 5.42, 28.03], [1.92, 4.05, 28.03], [1.92, 2.7, 26.1], [3.84, 1.34, 26.1]], "relaxed_positions_A": [[1.92, 2.34, 7.31], [3.84, 1.2, 6.71], [3.84, 0.0, 8.76], [1.92, 4.08, 8.84], [1.92, 2.7, 10.77], [3.84, 1.34, 10.73], [0.0, 0.0, 12.67], [1.92, 4.08, 12.67], [1.92, 2.72, 14.59], [0.0, 1.36, 14.59], [0.0, 0.0, 16.51], [1.92, 4.08, 16.51], [1.92, 2.72, 18.43], [0.0, 1.36, 18.43], [0.0, 5.43, 20.35], [1.92, 4.08, 20.35], [1.92, 2.71, 22.26], [3.84, 1.36, 22.26], [0.0, 5.42, 24.18], [1.92, 4.07, 24.18], [3.84, 5.0, 43.08], [1.92, 3.9, 43.69], [1.93, 2.69, 41.66], [0.0, 1.33, 41.56], [0.0, 5.4, 39.62], [1.92, 4.02, 39.66], [1.92, 2.7, 37.71], [3.84, 1.33, 37.71], [3.84, 5.42, 35.77], [1.92, 4.05, 35.77], [1.92, 2.7, 33.83], [3.84, 1.33, 33.83], [3.84, 5.42, 31.89], [1.92, 4.05, 31.89], [1.92, 2.7, 29.96], [0.0, 1.34, 29.96], [0.0, 5.42, 28.03], [1.92, 4.05, 28.03], [1.92, 2.7, 26.1], [3.84, 1.34, 26.1]], "largest_force_eV_per_A": 0.044}, "run_times": ["structure search with the learned potential PET-MAD and D3 (40 atoms): 94 s on 16 vCPUs (Intel Xeon).", "r²SCAN+rVV10 potentials and edges of a bulk crystal in our DFT code, 2 runs (2 atoms): 3 to 12 s each on 16 vCPUs (AMD EPYC).", "HSE06 band edges of a bulk crystal in our DFT code, 2 runs (2 atoms): 4 to 8 s each on 16 vCPUs (AMD EPYC, Intel Xeon).", "r²SCAN+rVV10 relaxation of a slab in our DFT code, 3 runs (20 to 40 atoms): 20 to 32 s each on 16 vCPUs (AMD EPYC, Intel Xeon).", "r²SCAN+rVV10 single point of a slab in our DFT code, 3 runs (20 to 40 atoms): 11 to 29 s each on 16 vCPUs (AMD EPYC)."]}